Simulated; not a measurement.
{"material": "Cmcm InPO₄(011) on Pna2₁ CdP₂(100)", "family": "junctions of semiconductors and insulators", "design": {"substrate": "CdP2", "film": "InPO4", "fit": 1}, "method": "One abrupt interface between two stoichiometric slabs in vacuum, at 0 K, with the film strained to the substrate. Indices are on the axes of each space group's standard setting. Each crystal was relaxed beforehand in r²SCAN+rVV10 in VASP. The learned potential PET-MAD ranked its faces and endings, and with D3 chose the arrangement, and but for magnetic metals and some other magnets set the film's thinning and inner displacements and each slab's far face, which DFT holds as they are. r²SCAN+rVV10 in our DFT code (PAW, 480 eV, dipole correction) relaxed up to 6 Å on each side of the interface, and the same atoms of each slab alone, for up to three pairs of endings. The values are those of the pair with the highest work of separation less the cost of its two cuts, which is the potential's less what the bare slabs gain in DFT. That pair's bare film is then compared, by its shape, with a table, made once beforehand, of the substrates that this library's calculations relaxed for the same cut of its face. Here the most like of them lies clearly above the lowest in a cell that tiles this one, of those with no more paired anions. So the film is also started from that lowest slab, strained to fit, and relaxed and run in the same way as the search's. It ends 0.07 J/m² lower, so the work of separation, the film's bare levels and the dipole are that film's. The field that carries the film's band edges to the interface in the joined cell is still fitted with the search's own film. Band edges are those of the unstrained bulk crystals in HSE06, plus any spin–orbit shift, lined up by the atoms' potentials in each slab's middle, and followed to the interface along any field there. The spin–orbit shifts of CdP₂ and InPO₄ are from r²SCAN in VASP.", "check_against_measurements": {"summary": "The valence offsets were compared with published measurements on 103 pairs, whatever face was measured, and the conduction offsets on 40, many of them derived from measured gaps. They were 0.91 and 0.93 eV off (root mean square). Half of the valence offsets were within 0.38 eV, but 19 missed by over 1 eV, and the worst by 3.9 eV. Sorted afterwards, those with a face that is said to be made neutral by a partly filled plane, or with a warning of a field, did no better than predicting no change, and those with a gap of over 6 eV were about 1.2 eV off. The work and the dipole are unchecked. About a fifth of the library was added after this comparison: most of its magnets, ordered alloys and semimetals, every crystal of over 24 atoms, and those with Pr, Nd or a noble gas.", "properties": {"valence offset": {"bar": "missed, with a mean error in a change of 0.92 eV, against a bar of 0.35 and 1.76 for predicting no change", "least_change_taken_as_resolved": "0.95 eV"}, "conduction offset": {"bar": "missed, with a mean error in a change of 0.70 eV, against a bar of 0.35 and 1.42 for predicting no change", "least_change_taken_as_resolved": "0.95 eV"}}}, "warnings": ["Nothing tests how far the two crystals would react in time, or whether this interface could be grown. Other faces, endings or oxygen contents can give very different values."], "caution": "Some of these results are doubtful; see the notes after them.", "substrate": {"formula": "CdP2", "space_group": "Pna2_1", "lattice_lengths_A": [9.919, 5.402, 5.17], "face": "(100)", "cells_in_the_ending": 1, "outer_planes_before_relaxing": "Cd, P at 0.3 Å, P₂ at 1.5 Å, P at 2.7 Å", "on_the_relaxed_bare_face": "each element's outermost atom lies at a depth of 0.0 Å for P and 0.3 Å for Cd", "hse06_gap_eV": 2.1, "r2scan_rvv10_gap_without_spin_orbit_coupling_eV": 1.6, "spin_orbit_coupling_included": true, "bare_ionisation_energy_eV": 5.06, "bare_electron_affinity_eV": 2.96}, "film": {"formula": "InPO4", "space_group": "Cmcm", "lattice_lengths_A": [5.329, 7.944, 6.783], "face": "(011)", "cells_in_the_ending": 1, "outer_planes_before_relaxing": "O₄, P at 0.6 Å, In₂ at 1.1 Å, P at 1.7 Å", "on_the_relaxed_bare_face": "each element's outermost atom lies at a depth of 0.0 Å for O, 0.9 Å for P and 1.4 Å for In", "note": "The lattice lengths are the unstrained crystal's, and the bare levels the strained film's.", "hse06_gap_eV": 4.53, "r2scan_rvv10_gap_without_spin_orbit_coupling_eV": 3.34, "spin_orbit_coupling_included": true, "bare_ionisation_energy_eV": 9.24, "bare_electron_affinity_eV": 4.72}, "fit": "1 cell of InPO₄(011) on 2 of CdP₂(100), with [100] along [010], in 55.9 Å² and 132 atoms; the film is strained by +1.4% and −1.0% in the plane and −0.2% along its normal", "values": {"valence_offset_eV": -2.28, "conduction_offset_eV": 0.15, "work_of_separation_J_per_m2": 0.77, "shortest_distance_across_A": 2.19, "interface_dipole_eV": 1.91, "alignment": "straddling (type I), with the lower conduction edge in CdP₂ and the higher valence edge in CdP₂"}, "standard_errors": {}, "definitions": {"valence_offset_eV": "The film's valence edge less the substrate's.", "conduction_offset_eV": "The film's conduction edge less the substrate's.", "work_of_separation_J_per_m2": "The energy to part the interface into two relaxed slabs, with the film still strained.", "shortest_distance_across_A": "The shortest distance between an atom of the substrate and one of the film.", "interface_dipole_eV": "How far joining raises the film's levels against the substrate's, from where a common vacuum level puts them."}, "search": ["the learned potential PET-MAD, with D3's dispersion, relaxed 32 placings, and has a work of separation of 0.88 J/m² for this one, against its own bare slabs", "CdP₂ ends, before relaxing and in one cell of its face, in Cd, P at 0.3 Å, P₂ at 1.5 Å, P at 2.7 Å", "InPO₄ ends, before relaxing and in one cell of its face, in O₄, P at 0.6 Å, In₂ at 1.1 Å, P at 1.7 Å"], "other_endings": [], "bonding": "shortest distance across 2.19 Å (O–Cd, the film's atom first); contacts within 1.17 times their covalent radii and 0.7 Å of both atoms' shortest: O–Cd 3.6 per nm² at 2.19–2.28 Å, In–P 3.6 per nm² at 2.75–2.78 Å", "structure": {"cell_A": [[0.0, 5.402, 0.0], [-10.34, 0.0, 0.0], [0.0, 0.0, 50.4]], "symbols": "Cd P P P P Cd Cd P P P P Cd Cd P P P P Cd Cd P P P P Cd Cd P P P P Cd Cd P P P P Cd Cd P P P P Cd Cd P P P P Cd O O O O P In In P O O O O O O O O P In In P O O O O O O O O P In In P O O O O O O O O P In In P O O O O O O O O P In In P O O O O O O O O P In In P O O O O O O O O P In In P O O O O", "substrate_atoms": 48, "positions_from_the_learned_potential_A": [[-2.38, 0.64, 7.06], [-0.65, 2.5, 6.77], [-1.76, 3.84, 8.06], [-4.46, 1.5, 8.22], [-3.38, 3.02, 9.32], [-5.16, 4.85, 9.66], [-2.58, 2.16, 11.55], [-0.79, 0.32, 11.89], [-1.81, 4.18, 13.01], [-4.4, 1.23, 13.14], [-3.38, 5.08, 14.26], [-5.17, 3.24, 14.6], [-2.58, 0.54, 16.51], [-0.79, 2.38, 16.85], [-1.81, 3.93, 17.97], [-4.4, 1.48, 18.1], [-3.38, 3.02, 19.22], [-5.17, 4.86, 19.56], [-2.64, 2.22, 21.52], [-0.9, 0.31, 21.74], [-1.86, 4.26, 23.02], [-4.38, 1.31, 23.13], [-3.31, 5.26, 24.37], [-5.19, 3.48, 24.45], [-7.55, 0.64, 7.06], [-5.82, 2.5, 6.77], [-6.93, 3.84, 8.06], [-9.63, 1.5, 8.22], [-8.55, 3.02, 9.32], [-10.33, 4.85, 9.66], [-7.75, 2.16, 11.55], [-5.96, 0.32, 11.89], [-6.98, 4.18, 13.01], [-9.57, 1.23, 13.14], [-8.55, 5.08, 14.26], [-10.34, 3.24, 14.6], [-7.75, 0.54, 16.51], [-5.96, 2.38, 16.85], [-6.98, 3.93, 17.97], [-9.57, 1.48, 18.1], [-8.55, 3.02, 19.22], [-10.34, 4.86, 19.56], [-7.62, 2.12, 21.39], [-5.86, 0.32, 21.83], [-6.98, 4.18, 22.84], [-9.49, 1.1, 22.81], [-8.56, 5.06, 24.09], [-10.19, 3.13, 24.13], [-1.62, 2.91, 43.49], [-1.6, 0.38, 43.49], [-3.78, 1.63, 43.43], [-9.03, 1.64, 43.63], [-2.27, 1.64, 42.94], [-0.58, 4.34, 42.43], [-5.4, 1.64, 42.25], [-8.8, 1.64, 42.18], [-2.18, 1.64, 41.41], [-7.3, 1.63, 41.71], [-9.41, 0.33, 41.47], [-9.41, 2.94, 41.47], [-4.61, 0.22, 40.88], [-4.6, 3.07, 40.89], [-6.73, 4.34, 40.84], [-1.74, 4.34, 40.71], [-5.31, 4.34, 40.31], [-3.33, 1.64, 39.74], [-8.58, 4.34, 39.92], [-1.45, 4.34, 39.23], [-5.08, 4.34, 38.82], [-10.33, 4.34, 38.83], [-2.12, 3.07, 38.61], [-2.12, 0.22, 38.62], [-7.66, 2.93, 38.39], [-7.66, 0.35, 38.39], [-9.78, 1.63, 38.26], [-4.7, 1.65, 38.16], [-8.34, 1.64, 37.78], [-6.4, 4.34, 37.23], [-1.23, 1.64, 37.23], [-4.46, 1.64, 36.67], [-8.1, 1.63, 36.29], [-3.02, 1.63, 36.2], [-5.13, 0.35, 36.09], [-5.15, 2.92, 36.09], [-0.32, 0.23, 35.78], [-0.29, 3.06, 35.79], [-2.42, 4.34, 35.68], [-7.69, 4.35, 35.59], [-0.99, 4.34, 35.21], [-9.39, 1.64, 34.65], [-4.22, 4.34, 34.65], [-7.45, 4.34, 34.1], [-0.75, 4.33, 33.71], [-6.01, 4.33, 33.63], [-8.12, 3.05, 33.52], [-8.14, 0.22, 33.51], [-3.31, 2.94, 33.21], [-3.28, 0.36, 33.22], [-5.41, 1.64, 33.11], [-0.34, 1.65, 33.02], [-3.98, 1.64, 32.63], [-2.04, 4.34, 32.08], [-7.21, 1.64, 32.08], [-0.1, 1.64, 31.52], [-3.72, 1.62, 31.14], [-9.01, 1.64, 31.03], [-0.79, 0.36, 30.92], [-0.79, 2.93, 30.91], [-6.32, 0.19, 30.66], [-6.32, 3.05, 30.64], [-8.47, 4.33, 30.48], [-3.32, 4.34, 30.43], [-7.01, 4.32, 30.05], [-5.03, 1.57, 29.56], [-10.25, 4.37, 29.45], [-3.14, 4.2, 28.94], [-6.8, 4.34, 28.55], [-1.72, 4.42, 28.4], [-3.68, 2.85, 28.45], [-3.97, 5.4, 28.29], [-9.44, 3.02, 27.86], [-9.41, 0.42, 27.84], [-1.23, 1.72, 27.77], [-6.45, 1.68, 28.07], [-10.11, 1.72, 27.29], [-7.97, 4.44, 26.84], [-2.94, 1.1, 26.82], [-6.19, 1.66, 26.58], [-10.02, 1.72, 25.79], [-4.73, 2.09, 26.2], [-6.41, 0.25, 26.01], [-7.06, 2.73, 25.88]], "relaxed_positions_A": [[-2.38, 0.64, 7.06], [-0.65, 2.5, 6.77], [-1.76, 3.84, 8.06], [-4.46, 1.5, 8.22], [-3.38, 3.02, 9.32], [-5.16, 4.85, 9.66], [-2.58, 2.16, 11.55], [-0.79, 0.32, 11.89], [-1.81, 4.18, 13.01], [-4.4, 1.23, 13.14], [-3.38, 5.08, 14.26], [-5.17, 3.24, 14.6], [-2.58, 0.54, 16.51], [-0.79, 2.38, 16.85], [-1.81, 3.93, 17.97], [-4.4, 1.48, 18.1], [-3.38, 3.02, 19.22], [-5.17, 4.86, 19.56], [-2.64, 2.18, 21.5], [-0.88, 0.29, 21.77], [-1.91, 4.28, 23.04], [-4.4, 1.36, 23.15], [-3.29, 5.34, 24.41], [-5.16, 3.55, 24.48], [-7.55, 0.64, 7.06], [-5.82, 2.5, 6.77], [-6.93, 3.84, 8.06], [-9.63, 1.5, 8.22], [-8.55, 3.02, 9.32], [-10.33, 4.85, 9.66], [-7.75, 2.16, 11.55], [-5.96, 0.32, 11.89], [-6.98, 4.18, 13.01], [-9.57, 1.23, 13.14], [-8.55, 5.08, 14.26], [-10.34, 3.24, 14.6], [-7.75, 0.54, 16.51], [-5.96, 2.38, 16.85], [-6.98, 3.93, 17.97], [-9.57, 1.48, 18.1], [-8.55, 3.02, 19.22], [-10.34, 4.86, 19.56], [-7.63, 2.12, 21.41], [-5.86, 0.32, 21.86], [-6.99, 4.18, 22.88], [-9.5, 1.1, 22.87], [-8.6, 5.01, 24.13], [-10.28, 3.11, 24.16], [-1.61, 2.93, 43.48], [-1.6, 0.4, 43.47], [-3.78, 1.65, 43.41], [-9.02, 1.66, 43.61], [-2.26, 1.66, 42.93], [-0.57, 4.36, 42.42], [-5.39, 1.67, 42.24], [-8.8, 1.66, 42.16], [-2.17, 1.67, 41.4], [-7.3, 1.66, 41.69], [-9.41, 0.36, 41.45], [-9.41, 2.97, 41.46], [-4.6, 0.24, 40.87], [-4.6, 3.1, 40.87], [-6.72, 4.36, 40.82], [-1.73, 4.36, 40.69], [-5.3, 4.37, 40.29], [-3.33, 1.67, 39.72], [-8.58, 4.37, 39.91], [-1.44, 4.37, 39.21], [-5.07, 4.37, 38.8], [-10.32, 4.36, 38.81], [-2.12, 3.1, 38.6], [-2.11, 0.24, 38.6], [-7.66, 2.95, 38.37], [-7.65, 0.38, 38.37], [-9.77, 1.66, 38.24], [-4.69, 1.67, 38.15], [-8.33, 1.66, 37.76], [-6.39, 4.37, 37.21], [-1.22, 1.67, 37.21], [-4.46, 1.67, 36.65], [-8.09, 1.66, 36.27], [-3.02, 1.65, 36.18], [-5.12, 0.37, 36.07], [-5.14, 2.95, 36.07], [-0.32, 0.26, 35.77], [-0.28, 3.09, 35.78], [-2.42, 4.37, 35.67], [-7.68, 4.37, 35.57], [-0.98, 4.37, 35.19], [-9.38, 1.67, 34.64], [-4.21, 4.37, 34.63], [-7.45, 4.37, 34.08], [-0.74, 4.36, 33.7], [-6.01, 4.35, 33.61], [-8.11, 3.08, 33.5], [-8.13, 0.25, 33.5], [-3.31, 2.96, 33.19], [-3.27, 0.39, 33.2], [-5.41, 1.67, 33.09], [-0.33, 1.67, 33.0], [-3.97, 1.66, 32.62], [-2.03, 4.37, 32.06], [-7.2, 1.67, 32.06], [-0.1, 1.67, 31.5], [-3.72, 1.66, 31.12], [-9.0, 1.66, 31.03], [-0.79, 0.39, 30.91], [-0.78, 2.95, 30.9], [-6.33, 0.21, 30.65], [-6.33, 3.08, 30.63], [-8.48, 4.35, 30.5], [-3.32, 4.38, 30.44], [-7.03, 4.35, 30.04], [-5.03, 1.6, 29.54], [-10.24, 4.4, 29.42], [-3.14, 4.25, 28.94], [-6.84, 4.37, 28.54], [-1.72, 4.42, 28.4], [-3.7, 2.9, 28.46], [-3.95, 5.45, 28.3], [-9.46, 3.03, 27.86], [-9.42, 0.44, 27.86], [-1.25, 1.7, 27.89], [-6.46, 1.71, 28.08], [-10.16, 1.73, 27.33], [-7.98, 4.48, 26.79], [-2.94, 1.2, 26.82], [-6.2, 1.68, 26.59], [-10.18, 1.7, 25.83], [-4.75, 2.15, 26.23], [-6.37, 0.26, 26.04], [-7.12, 2.71, 25.89]], "largest_force_eV_per_A": 0.056}, "notes_on_the_results": {"warnings": ["Alone, the slab of InPO₄ has rearranged, moving an atom of O by 1.5 Å. Its bare levels are that slab's, and the work is measured against it.", "The joined cell is the search's own, and wasn't started again from the lower bare film, so it may not be the lowest. A lower one would have a higher work, and could have another line-up and dipole.", "The comparison with measurements had each search's own bare slabs and joined cell, so it doesn't test a work that is found this way."]}, "run_times": ["structure search with the learned potential PET-MAD and D3 (132 atoms): 351 s on 16 vCPUs (AMD EPYC).", "r²SCAN+rVV10 potentials and edges of a bulk crystal in our DFT code, 2 runs (12 atoms): 7 to 8 s each on 16 vCPUs (AMD EPYC).", "HSE06 band edges of a bulk crystal in our DFT code, 2 runs (12 atoms): 13 to 18 s each on 16 vCPUs (AMD EPYC).", "r²SCAN+rVV10 relaxation of a slab in our DFT code, 3 runs (48 to 132 atoms): 40 to 612 s each on 16 vCPUs (AMD EPYC, Intel Xeon).", "r²SCAN+rVV10 single point of a slab in our DFT code, 3 runs (48 to 132 atoms): 14 to 104 s each on 16 vCPUs (AMD EPYC, Intel Xeon).", "r²SCAN+rVV10 relaxation of the film that starts from the table's slab in our DFT code (84 atoms): 153 s on 16 vCPUs (Intel Xeon).", "r²SCAN+rVV10 single point of the film that starts from the table's slab in our DFT code (84 atoms): 41 s on 16 vCPUs (Intel Xeon).", "HSE06 band edges of CdP₂, at listed points and over the zone, in our DFT code (12 atoms): 26 s on 16 vCPUs (AMD EPYC).", "HSE06 band edges of InPO₄, at listed points and over the zone, in our DFT code (12 atoms): 13 s on 16 vCPUs (AMD EPYC)."]}